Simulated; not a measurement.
{"formula": "La5O4(TeO3)2Cl3", "space_group": "C2/m", "property": "band gap", "method": {"name": "HSE06, without phonons or spin–orbit coupling, but for the values that name the coupling", "program": "dft", "known_error": "In our tests on crystals other than halides to which it gave 4 to 6 eV, HSE06 missed 14 measured band gaps by 0.4 eV on average, nearly always too narrow, and 28 edges of absorption by as much, either way."}, "notes": ["HSE06's band edges were sought on its k-mesh, at points where the ground state's bands lie at or near their edges, and where its own levels pointed to a narrower gap. So a place that symmetry doesn't fix is usually taken from those bands, and is only rough.", "The change that spin–orbit coupling makes to the gap is from HSE06 made self-consistent with it.", "Coordinates of k are in the reciprocal axes of the conventional cell."], "structure": {"cell": {"a": 13.062, "b": 5.733, "c": 10.288, "beta": 91.55}, "sites": [["La", "2a", 0, 0, 0], ["La", "4i", 0.2925, 0, 0.1074], ["La", "4i", 0.3927, 0, 0.7646], ["Te", "4i", 0.0804, 0, 0.675], ["Cl", "2d", 0, 0.5, 0.5], ["Cl", "4i", 0.1647, 0, 0.3539], ["O", "4i", 0.2167, 0, 0.727], ["O", "8j", 0.0468, 0.2401, 0.7933], ["O", "8j", 0.147, 0.254, 0.058]], "relaxed_in": "r²SCAN", "starting_structure": "a guess, made by putting other elements into another crystal's structure, and relaxing or resizing it with learned potentials"}, "values": {"band_gap_eV": 4.87, "gap_type": "indirect", "valence_top_at": "zone-boundary point k = (1, 0, −0.5)", "conduction_bottom_at": "near k = (0, 0.51, 0.5)", "least_direct_gap_eV": 4.97, "least_direct_gap_at": "zone-boundary point k = (0.5, 0.5, −0.5)", "band_gap_with_spin_orbit_eV": 4.84, "least_direct_gap_with_spin_orbit_eV": 4.93}, "ground_state": {"method": "r²SCAN", "program": "dft", "energy_above_hull_meV_per_atom": 0, "band_gap_eV": 3.95, "band_gap_with_spin_orbit_eV": 3.92, "magnetic_order": "none"}, "run_times": {"this_property": ["HSE06 single point with band energies, 2 runs (20 atoms): 11 s (12 k-points, bands at 2 k-points) and 40 s (24 k-points, bands at 4 k-points) on 16 vCPUs.", "HSE06+SOC single point with band energies (20 atoms, 12 k-points, bands at 2 k-points): 2.7 min on 32 vCPUs (Intel Xeon).", "Together these used 1.7 vCPU-hours."]}}